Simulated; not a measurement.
{"property": "binding of a point defect to a dislocation", "host": "Mo", "host_structure": "bcc", "dislocation": "1/2⟨111⟩ screw dislocation", "burgers_vector": "1/2⟨111⟩, 2.71 Å long", "line": "⟨111⟩", "defect": "interstitial F", "series": ["Interstitials at the 1/2⟨111⟩ screw dislocation in Mo, by defect", "Interstitial F at the dislocations of Mo, by dislocation", "Interstitial F at the 1/2⟨111⟩ screw dislocation in bcc elements, by host"], "definition": "The defect's energy in the perfect crystal less that at its best place found at the core, each over the same cell without it, so that a positive value means attraction. The defect is defined by the atoms added and removed, and may take any shape.", "cell": "A periodic cell of 693 atoms, 8.1 Å long along the line, has two straight dislocations of opposite sign. Each lies 24 Å from the nearest other, and the cell was strained to cancel its mean normal stresses across the line, which leaves shear stresses of up to 0.2 GPa. One dislocation takes the defect.", "method": "Plane-wave PAW DFT in our DFT code, at 0 K, with no vibrations or spin–orbit coupling. Every run has a cutoff of 330 eV (the middle of its fade, and below the program's default for many elements) and Gaussian smearing of 0.25 eV. PBEsol relaxed the structures, at its own lattice. The values in r²SCAN and RPBE are single points on those, scaled to each one's own volume. Each supercell's energy follows our DFT code's search for lower electronic states, magnetic ones included. The reference is a perfect supercell of 216 atoms with the same length along the line. Forces are under 0.02 eV/Å, with the atoms over 11 Å across the line from the defect held, on a 1×1×2 k-mesh that is shifted by a quarter step. Half-shifted meshes of 2×2×6 and 3×3×8 in the two cells, run from the same moments with no new search, change PBEsol's binding by +0.04 eV, which is added to each method's value. They also decide between places within 0.08 eV.", "search": "At the core the learned potential PET-MAD made 82 relaxations, from unlike hollows and other places and from random leaps. DFT relaxed 4 structures: the lowest of those. The perfect crystal was searched likewise, with 2 in DFT.", "known_errors": "This kind of calculation narrowly missed its check against measurements. r²SCAN gave 9 of 13 bindings within a factor of 1.5 (median error 18%), while H in Al, N in Fe, O in Ta and Ag in Al were 36 to 70% too weak. Differences between like cases had 13 of 16 signs right, but a median error of 53%, where 50% was allowed. That covers only the hosts Al, Fe, Ni, Cu, Ag, Ta and W. In a test with embedded-atom potentials, this cell bound a vacancy 0% more strongly in W and 6% more strongly in Fe than a cell over twice as wide. In 5 DFT repeats, a line at least half as long again changed the binding by 0.015 eV (3%) on average. In 11 random cases, a search twice as wide and from another seed changed none by over 0.03 eV (3%). On nine bindings in Al, Cu, Mo and W, eight of them in smaller cells, r²SCAN in VASP differed by 0.012 eV (2%) on average, and by at most 0.035 eV (9%). On 27 in Al, Nb and Ta it differed by 0.029 eV (4%) on average, and most for Fe, whose moments differed too: by 0.12 eV (14%) in Ta, and by 0.23 eV in Nb, where our DFT code found no binding. In 58 tests of r²SCAN, PBEsol and RPBE on small cells, these settings gave forces within 0.5% of those at 600 eV with the default cores.", "binding_energy_eV": {"PBEsol": 1.51, "r²SCAN": 1.56, "RPBE": 1.42}, "agreement": "All find attraction. They span 0.14 eV, or 9% of their mean size.", "by_place": {"about": "PBEsol's binding at each unlike place that it relaxed, on the relaxations' mesh, plus the finer meshes' change of the best place's binding. So the other rows can be 0.1 eV off.", "columns": ["x from the core's middle (Å)", "y", "the clean site's volume (% over the crystal's)", "nearest atoms", "binding (eV)"], "rows": [[0.0, -1.5, 2.8, "6 Mo at 2.16–2.30 Å", 1.51], [0.9, -2.0, 2.4, "5 Mo at 2.11–2.14 Å", 1.44], [0.0, -0.4, 3.1, "5 Mo at 2.07–2.24 Å", 1.35]]}, "structures_in_PBEsol": {"about": "Of the main states. Atoms are given in Å from the guest, with z along the line, and at the core y normal to {110}. The crystal's nearest neighbours are 2.71 Å apart. An interstitial's clean site is the six nearest atoms of the clean cell. A Löwdin charge depends on its basis, and suits only a comparison of the two places.", "clean_core": {"atoms_unlike_the_crystal's_by_common_neighbour_analysis_in_2.71_ang_of_line": {"other": 3}}, "at_the_core": {"ang_from_the_core's_middle": 1.5, "clean_site's_Voronoi_volume_percent_over_the_crystal's": 2.8, "nearest_atoms": "6 Mo at 2.16–2.30 Å", "host_atoms_that_moved_over_0.3_bonds": 0, "Lowdin_charge_e": -0.37, "moment_added_to_the_cell_muB": 0.0, "atoms": ["F 0.00 0.00 0.00", "Mo -1.50 0.92 -1.26", "Mo 1.50 0.91 1.25", "Mo 0.07 -1.61 1.47", "Mo -0.07 -1.60 -1.47", "Mo -1.34 0.78 1.69", "Mo 1.35 0.78 -1.69", "Mo -2.63 -1.48 0.08", "Mo 2.63 -1.48 -0.08", "Mo 0.00 3.06 0.00", "Mo -1.31 -3.69 -0.57", "Mo 1.31 -3.69 0.57", "Mo 2.64 -1.48 2.64", "Mo -2.64 -1.48 -2.64", "Mo -3.89 0.75 0.69", "Mo 3.89 0.75 -0.70", "Mo -2.61 3.04 -0.49", "Mo 2.61 3.04 0.49"]}, "in_the_perfect_crystal": {"nearest_atoms": "4 Mo at 2.02–2.03 Å", "host_atoms_that_moved_over_0.3_bonds": 0, "Lowdin_charge_e": -0.32, "moment_added_to_the_cell_muB": 0.0, "atoms": ["F 0.00 0.00 0.00", "Mo 1.83 -0.66 -0.54", "Mo 0.33 1.92 0.52", "Mo -1.15 -0.67 -1.53", "Mo -1.17 -0.64 1.52", "Mo 1.58 -0.59 2.30", "Mo 0.27 1.68 -2.31", "Mo 0.29 -2.84 0.46", "Mo -2.32 1.68 -0.47", "Mo 2.85 1.65 1.35", "Mo 2.84 1.66 -1.36", "Mo 0.28 1.65 3.17", "Mo 1.56 -0.57 -3.18", "Mo 0.28 -2.80 -2.26", "Mo -2.29 1.66 2.25", "Mo -2.30 -2.81 -0.45", "Mo -3.58 -0.57 0.44"]}}, "run_times": ["PBEsol relaxation of the host alone in the dipole's cell, with a search for lower electronic states, in our DFT code (693 atoms): 229 s on one H100.", "a search of a defect's sites and shapes, with the learned potential PET-MAD, 2 runs (216 to 693 atoms): 350 to 555 s each on 16 vCPUs (AMD EPYC).", "PBEsol relaxation of the defect in the dipole's cell, with a search for lower electronic states, in our DFT code, 4 runs (694 atoms): 227 to 250 s each on one H200.", "PBEsol single point of the host alone in the dipole's cell, on a finer mesh, in our DFT code (693 atoms): 78 s on one H200.", "PBEsol single point of the defect in the dipole's cell, on a finer mesh, in our DFT code, 2 runs (694 atoms): 86 to 91 s each on one H200.", "r²SCAN single point of the defect in the dipole's cell, with a search for lower electronic states, in our DFT code (694 atoms): 458 s on one H200.", "r²SCAN single point of the host alone in the dipole's cell, with a search for lower electronic states, in our DFT code (693 atoms): 332 s on one H200.", "RPBE single point of the defect in the dipole's cell, with a search for lower electronic states, in our DFT code (694 atoms): 204 s on one H200.", "RPBE single point of the host alone in the dipole's cell, with a search for lower electronic states, in our DFT code (693 atoms): 180 s on one H200.", "PBEsol relaxation of the host alone in the perfect supercell, with a search for lower electronic states, in our DFT code (216 atoms): 694 s on 16 vCPUs (AMD EPYC).", "PBEsol relaxation of the defect in the perfect supercell, with a search for lower electronic states, in our DFT code, 2 runs (217 atoms): 739 to 797 s each on 16 vCPUs (AMD EPYC).", "PBEsol single point of the host alone in the perfect supercell, on a finer mesh, in our DFT code (216 atoms): 24 s on one H100.", "PBEsol single point of the defect in the perfect supercell, on a finer mesh, in our DFT code (217 atoms): 27 s on one H200.", "r²SCAN single point of the defect in the perfect supercell, with a search for lower electronic states, in our DFT code (217 atoms): 1,440 s on 16 vCPUs (AMD EPYC).", "r²SCAN single point of the host alone in the perfect supercell, with a search for lower electronic states, in our DFT code (216 atoms): 1,395 s on 16 vCPUs (AMD EPYC).", "RPBE single point of the defect in the perfect supercell, with a search for lower electronic states, in our DFT code (217 atoms): 865 s on 16 vCPUs (AMD EPYC).", "RPBE single point of the host alone in the perfect supercell, with a search for lower electronic states, in our DFT code (216 atoms): 748 s on 16 vCPUs (AMD EPYC)."]}